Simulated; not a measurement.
{"series": "Adsorption of the methylaluminium chlorides on amorphous HfO₂ with 6.7 F per nm²", "what_changes": "the number of Cl", "about": "These values are gathered from the members' own records, and the series may have further members that aren't given here. A pair of members is compared in the methods that have both. The methods disagree on it if two put it in opposite orders, each by more than any stated margin, and it's otherwise too close to tell if one is within that margin. Signs are counted likewise. A percentage is null where the mean size is within the margin. Agreement between methods doesn't show that they're right.", "quantities": [{"quantity": "adsorption energy, in eV", "methods_and_checks": ["Plane-wave PAW DFT, with one adsorbate in a periodic slab's cell. A learned potential proposed the poses, r²SCAN+rVV10 relaxed the best, and the other functionals took its lowest structure, which they relaxed again on metals and left as it was elsewhere, so another form may be lower in them. Each value is for the lowest structure found in which the adsorbate stays whole, counted from the clean slab and the free adsorbate, and is negative for binding. A member that reacted in every start, or in effect in its lowest structure, is missing. Reactions weren't searched for and no barrier was calculated, so a member with no remark on a lower product may be only metastable too. Members can also differ in their cell, as each one's coverage shows, and unlike surfaces in their slab's thickness and in how fully they're ended."], "members": [{"member": "AlMe3", "note": "0.8 per nm²; Al bonded to the surface's O at 1.89 Å, reaching below the outermost atoms; counted from a metastable form of the clean slab; counted from the monomer, though its vapour can be largely dimers; its class is unchecked against measurements", "r²SCAN+rVV10": -1.74, "rev-vdW-DF2": -1.38, "RPBE-D3": -1.36, "HSE06-D3": -1.84, "ωB97M-V": -1.76}, {"member": "AlMe2Cl", "note": "0.8 per nm²; Cl bonded to the surface's Hf at 2.66 Å, reaching below the outermost atoms; counted from a metastable form of the clean slab; counted from the monomer, though its vapour can be largely dimers; its class is unchecked against measurements", "r²SCAN+rVV10": -2.03, "rev-vdW-DF2": -1.68, "RPBE-D3": -1.61, "HSE06-D3": -2.16, "ωB97M-V": -2.09}, {"member": "AlCl3", "note": "0.8 per nm²; Al bonded to the surface's F at 1.74 Å, reaching below the outermost atoms; counted from a metastable form of the clean slab; counted from the monomer, though its vapour can be largely dimers; its class is unchecked against measurements", "r²SCAN+rVV10": -2.34, "rev-vdW-DF2": -1.95, "RPBE-D3": -1.75, "HSE06-D3": -2.4, "ωB97M-V": -2.29}], "agreement": {"margin": 0.05, "all methods": {"on_each_member's_sign": {"agree": 3, "disagree": 0}, "on_each_pair's_order": {"agree": 3, "disagree": 0}}, "rev-vdW-DF2 against r²SCAN+rVV10": {"on_each_member's_sign": {"agree": 3, "disagree": 0}, "on_each_pair's_order": {"agree": 3, "disagree": 0}, "mean_difference": 0.367, "mean_absolute_difference_as_percent_of_the_mean_size": 18.0, "mean_absolute_difference_in_changes_between_members_as_percent_of_their_mean_size": 6.7}, "RPBE-D3 against r²SCAN+rVV10": {"on_each_member's_sign": {"agree": 3, "disagree": 0}, "on_each_pair's_order": {"agree": 3, "disagree": 0}, "mean_difference": 0.463, "mean_absolute_difference_as_percent_of_the_mean_size": 22.7, "mean_absolute_difference_in_changes_between_members_as_percent_of_their_mean_size": 35.0}, "HSE06-D3 against r²SCAN+rVV10": {"on_each_member's_sign": {"agree": 3, "disagree": 0}, "on_each_pair's_order": {"agree": 3, "disagree": 0}, "mean_difference": -0.0967, "mean_absolute_difference_as_percent_of_the_mean_size": 4.7, "mean_absolute_difference_in_changes_between_members_as_percent_of_their_mean_size": 11.7}, "ωB97M-V against r²SCAN+rVV10": {"on_each_member's_sign": {"agree": 3, "disagree": 0}, "on_each_pair's_order": {"agree": 3, "disagree": 0}, "mean_difference": -0.01, "mean_absolute_difference_as_percent_of_the_mean_size": 2.1, "mean_absolute_difference_in_changes_between_members_as_percent_of_their_mean_size": 18.3}}}]}